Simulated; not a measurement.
{"series": "The (001) films of TaP (TaAs type) whose faces are the two unlike sides of one cut, with the upper ending in Ta, with Cl on the upper face", "what_changes": "the thickness", "about": "These values are gathered from the members' own records, and the series may have further members that aren't given here. A pair of members is compared in the methods that have both. The methods disagree on it if two put it in opposite orders, each by more than any stated margin, and it's otherwise too close to tell if one is within that margin. Signs are counted likewise. A percentage is null where the mean size is within the margin. Agreement between methods doesn't show that they're right.", "quantities": [{"quantity": "the ballistic conductance per area along [100], in 1/(fΩ m²)", "methods_and_checks": ["Plane-wave DFT in VASP, for perfect, free-standing cuts through the crystal, relaxed in r²SCAN, and scaled to each other method's lattice. The cover has one atom in each repeat of the bare film, or 9.0 per nm². It's perfectly ordered, so it changes the bands but scatters nothing. Its atoms lie 3.3 Å apart, in rows that are 3.3 Å apart and run at 0° to [100] and 90° to [010]. PBEsol+SOC has spin–orbit coupling. Sizes are nominal. The ballistic conductance counts the open channels at 300 K, and isn't a resistivity. It hasn't been checked against measurements."], "members": [{"member": "0.57 nm, of Ta2ClP2", "note": "Of the bare film. It has moments in r²SCAN, unlike the bulk in these runs. r²SCAN tends to overestimate a metal's moments, so they may be too large or spurious. Of the bare film. The methods differ by over half on the largest moment, which is part of their spread.", "r²SCAN": 0.783, "PBEsol": 0.764, "RPBE": 0.755, "PBEsol+SOC": 0.763}, {"member": "1.14 nm, of Ta4ClP4", "note": "Of the bare film. It has moments in r²SCAN, unlike the bulk in these runs. r²SCAN tends to overestimate a metal's moments, so they may be too large or spurious. Of the bare film. The methods differ by over half on the largest moment, which is part of their spread.", "r²SCAN": 0.457, "PBEsol": 0.475, "RPBE": 0.453, "PBEsol+SOC": 0.471}], "agreement": {"margin": 0.001, "all methods": {"on_each_member's_sign": {"agree": 2, "disagree": 0}, "on_each_pair's_order": {"agree": 1, "disagree": 0}}, "PBEsol against r²SCAN": {"on_each_member's_sign": {"agree": 2, "disagree": 0}, "on_each_pair's_order": {"agree": 1, "disagree": 0}, "mean_difference": -0.0005, "mean_absolute_difference_as_percent_of_the_mean_size": 3.0, "mean_absolute_difference_in_changes_between_members_as_percent_of_their_mean_size": 11.3}, "RPBE against r²SCAN": {"on_each_member's_sign": {"agree": 2, "disagree": 0}, "on_each_pair's_order": {"agree": 1, "disagree": 0}, "mean_difference": -0.016, "mean_absolute_difference_as_percent_of_the_mean_size": 2.6, "mean_absolute_difference_in_changes_between_members_as_percent_of_their_mean_size": 7.4}, "PBEsol+SOC against r²SCAN": {"on_each_member's_sign": {"agree": 2, "disagree": 0}, "on_each_pair's_order": {"agree": 1, "disagree": 0}, "mean_difference": -0.003, "mean_absolute_difference_as_percent_of_the_mean_size": 2.7, "mean_absolute_difference_in_changes_between_members_as_percent_of_their_mean_size": 10.4}}}, {"quantity": "the ballistic conductance per area along [010], in 1/(fΩ m²)", "methods_and_checks": ["Plane-wave DFT in VASP, for perfect, free-standing cuts through the crystal, relaxed in r²SCAN, and scaled to each other method's lattice. The cover has one atom in each repeat of the bare film, or 9.0 per nm². It's perfectly ordered, so it changes the bands but scatters nothing. Its atoms lie 3.3 Å apart, in rows that are 3.3 Å apart and run at 0° to [100] and 90° to [010]. PBEsol+SOC has spin–orbit coupling. Sizes are nominal. The ballistic conductance counts the open channels at 300 K, and isn't a resistivity. It hasn't been checked against measurements."], "members": [{"member": "0.57 nm, of Ta2ClP2", "note": "Of the bare film. It has moments in r²SCAN, unlike the bulk in these runs. r²SCAN tends to overestimate a metal's moments, so they may be too large or spurious. Of the bare film. The methods differ by over half on the largest moment, which is part of their spread.", "r²SCAN": 0.373, "PBEsol": 0.412, "RPBE": 0.375, "PBEsol+SOC": 0.415}, {"member": "1.14 nm, of Ta4ClP4", "note": "Of the bare film. It has moments in r²SCAN, unlike the bulk in these runs. r²SCAN tends to overestimate a metal's moments, so they may be too large or spurious. Of the bare film. The methods differ by over half on the largest moment, which is part of their spread.", "r²SCAN": 0.227, "PBEsol": 0.259, "RPBE": 0.232, "PBEsol+SOC": 0.254}], "agreement": {"margin": 0.001, "all methods": {"on_each_member's_sign": {"agree": 2, "disagree": 0}, "on_each_pair's_order": {"agree": 1, "disagree": 0}}, "PBEsol against r²SCAN": {"on_each_member's_sign": {"agree": 2, "disagree": 0}, "on_each_pair's_order": {"agree": 1, "disagree": 0}, "mean_difference": 0.0355, "mean_absolute_difference_as_percent_of_the_mean_size": 11.8, "mean_absolute_difference_in_changes_between_members_as_percent_of_their_mean_size": 4.8}, "RPBE against r²SCAN": {"on_each_member's_sign": {"agree": 2, "disagree": 0}, "on_each_pair's_order": {"agree": 1, "disagree": 0}, "mean_difference": 0.0035, "mean_absolute_difference_as_percent_of_the_mean_size": 1.2, "mean_absolute_difference_in_changes_between_members_as_percent_of_their_mean_size": 2.1}, "PBEsol+SOC against r²SCAN": {"on_each_member's_sign": {"agree": 2, "disagree": 0}, "on_each_pair's_order": {"agree": 1, "disagree": 0}, "mean_difference": 0.0345, "mean_absolute_difference_as_percent_of_the_mean_size": 11.5, "mean_absolute_difference_in_changes_between_members_as_percent_of_their_mean_size": 10.3}}}, {"quantity": "the adsorption energy over half a molecule, in eV", "methods_and_checks": ["Plane-wave DFT in VASP, for perfect, free-standing cuts through the crystal, relaxed in r²SCAN, and scaled to each other method's lattice. The cover has one atom in each repeat of the bare film, or 9.0 per nm². It's perfectly ordered, so it changes the bands but scatters nothing. Its atoms lie 3.3 Å apart, in rows that are 3.3 Å apart and run at 0° to [100] and 90° to [010]. PBEsol+SOC has spin–orbit coupling. Sizes are nominal. The ballistic conductance counts the open channels at 300 K, and isn't a resistivity. It hasn't been checked against measurements."], "members": [{"member": "0.57 nm, of Ta2ClP2", "note": "Of the bare film. It has moments in r²SCAN, unlike the bulk in these runs. r²SCAN tends to overestimate a metal's moments, so they may be too large or spurious. Of the bare film. The methods differ by over half on the largest moment, which is part of their spread.", "r²SCAN": -3.63, "PBEsol": -3.55, "RPBE": -3.09}, {"member": "1.14 nm, of Ta4ClP4", "note": "Of the bare film. It has moments in r²SCAN, unlike the bulk in these runs. r²SCAN tends to overestimate a metal's moments, so they may be too large or spurious. Of the bare film. The methods differ by over half on the largest moment, which is part of their spread.", "r²SCAN": -3.62, "PBEsol": -3.51, "RPBE": -3.07}], "agreement": {"margin": 0.03, "all methods": {"on_each_member's_sign": {"agree": 2, "disagree": 0}, "on_each_pair's_order": {"agree": 0, "disagree": 0, "too_close_to_tell": 1}}, "PBEsol against r²SCAN": {"on_each_member's_sign": {"agree": 2, "disagree": 0}, "on_each_pair's_order": {"agree": 0, "disagree": 0, "too_close_to_tell": 1}, "mean_difference": 0.095, "mean_absolute_difference_as_percent_of_the_mean_size": 2.6, "mean_absolute_difference_in_changes_between_members_as_percent_of_their_mean_size": null}, "RPBE against r²SCAN": {"on_each_member's_sign": {"agree": 2, "disagree": 0}, "on_each_pair's_order": {"agree": 0, "disagree": 0, "too_close_to_tell": 1}, "mean_difference": 0.545, "mean_absolute_difference_as_percent_of_the_mean_size": 15.0, "mean_absolute_difference_in_changes_between_members_as_percent_of_their_mean_size": null}}}]}